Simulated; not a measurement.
{"formula": "AlSnO(BO3)", "space_group": "Pnma", "property": "phonon spectrum", "method": {"name": "harmonic phonons by finite displacements in r²SCAN", "program": "The DFT code for the forces and phonopy 4.13 for the interpolation, with our own scripts for the force constants and sums", "known_error": "In our tests of r²SCAN on insulators without moments, the highest optical frequency at Γ, without any longitudinal shift, was typically 1.3% from the measured one (91 crystals) and the entropy at 298 K 1.2% (62), with nine in ten within about 6 and 4%, but one soft polar mode was 30% too low."}, "notes": ["The force constants are from frozen waves at 8 distinct wavevectors, on a superlattice that is at least 11 Å across.", "The LO–TO splitting is from Born charges and ε∞ found by perturbation theory with r²SCAN.", "The sums over the modes are given whether or not the crystal survives to each temperature, and leave out anharmonicity and thermal expansion.", "An instability between the calculated wavevectors could be missed, as could a weak one to a uniform strain.", "The Debye temperature is that of a Debye spectrum with the same mean frequency, and can lie far from the usual one, which rests on the sound waves.", "The dispersion's lines are in the reciprocal axes of the conventional cell, and run from Γ up to the wave that doubles the primitive cell. A point with * is interpolated, which is least sure for the lowest branches, and can make a real mode imaginary. At ζ = 0 the longitudinal modes have their shift for that direction.", "Wavevectors q are in the reciprocal axes of the conventional cell.", "The values leave out spin–orbit coupling.", "The remaining notes are on the crystal's structure and ground state.", "The gap in r²SCAN is typically 20 to 30% too narrow, by our tests."], "structure": {"cell": {"a": 7.226, "b": 5.69, "c": 7.746}, "sites": [["Al", "4a", 0, 0, 0], ["Sn", "4c", 0.0933, 0.25, 0.3618], ["B", "4c", 0.2743, 0.25, 0.7646], ["O", "4c", 0.1572, 0.25, 0.9034], ["O", "4c", 0.4009, 0.25, 0.3808], ["O", "8d", 0.1637, 0.5419, 0.1928]], "relaxed_in": "r²SCAN", "starting_structure": "a guess, made by putting other elements into another crystal's structure, and relaxing or resizing it with learned potentials"}, "values": {"has_imaginary_modes": false, "highest_frequency_cm-1": 1378, "optical_frequencies_at_gamma_cm-1": [87, 100, 108, 111, 111, 116, 120, 140, 141, 142, 157, 199, 213, 222, 235, 237, 241, 252, 253, 256, 279, 290, 317, 318, 323, 325, 327, 334, 348, 351, 353, 361, 366, 395, 396, 400, 404, 409, 415, 446, 456, 456, 458, 462, 466, 498, 500, 528, 533, 538, 555, 577, 598, 640, 655, 658, 659, 660, 663, 671, 676, 687, 690, 696, 708, 711, 716, 726, 733, 961, 971, 977, 982, 1234, 1240, 1242, 1244, 1276, 1314, 1319, 1378], "frequencies_at_zone_boundary_cm-1": {"q = (1/2, 0, 1/2)": [62, 62, 90, 90, 107, 107, 108, 108, 113, 113, 145, 145, 165, 165, 176, 176, 220, 220, 243, 243, 252, 252, 265, 265, 295, 295, 343, 343, 349, 349, 351, 351, 352, 352, 370, 370, 387, 387, 409, 409, 422, 422, 423, 423, 458, 458, 465, 465, 495, 495, 556, 556, 558, 558, 561, 561, 648, 648, 665, 665, 670, 670, 690, 690, 695, 695, 699, 699, 705, 705, 755, 755, 970, 970, 979, 979, 1240, 1240, 1240, 1240, 1318, 1318, 1344, 1344], "q = (0, 0, 1/2)": [72, 72, 82, 82, 99, 99, 110, 110, 120, 120, 143, 143, 175, 175, 175, 175, 218, 218, 238, 238, 262, 262, 264, 264, 289, 289, 323, 323, 330, 330, 331, 331, 358, 358, 373, 373, 393, 393, 413, 413, 435, 435, 447, 447, 452, 452, 456, 456, 523, 523, 541, 541, 564, 564, 576, 576, 653, 653, 656, 656, 670, 670, 674, 674, 681, 681, 710, 710, 712, 712, 753, 753, 972, 972, 974, 974, 1237, 1237, 1243, 1243, 1297, 1297, 1365, 1365], "q = (0, 1/2, 0)": [79, 79, 101, 101, 107, 107, 122, 122, 130, 130, 132, 132, 200, 200, 201, 201, 229, 229, 235, 235, 240, 240, 263, 263, 306, 306, 322, 322, 339, 339, 349, 349, 377, 377, 379, 379, 405, 405, 406, 406, 432, 432, 432, 432, 459, 459, 464, 464, 467, 467, 497, 497, 581, 581, 593, 593, 638, 638, 658, 658, 673, 673, 676, 676, 700, 700, 707, 707, 714, 714, 714, 714, 971, 971, 973, 973, 1249, 1249, 1266, 1266, 1329, 1329, 1344, 1344], "q = (1/2, 0, 0)": [80, 80, 82, 82, 93, 93, 112, 112, 116, 116, 143, 143, 173, 173, 205, 205, 225, 225, 239, 239, 253, 253, 264, 264, 288, 288, 309, 309, 335, 335, 342, 342, 362, 362, 373, 373, 401, 401, 419, 419, 424, 424, 434, 434, 449, 449, 456, 456, 505, 505, 553, 553, 565, 565, 581, 581, 643, 643, 663, 663, 678, 678, 683, 683, 690, 690, 699, 699, 704, 704, 750, 750, 966, 966, 980, 980, 1238, 1238, 1242, 1242, 1299, 1299, 1362, 1362], "q = (0, 1/2, 1/2)": [82, 82, 94, 94, 108, 108, 123, 123, 129, 129, 143, 143, 182, 182, 190, 190, 212, 212, 242, 242, 268, 268, 285, 285, 311, 311, 315, 315, 321, 321, 339, 339, 365, 365, 370, 370, 404, 404, 424, 424, 431, 431, 439, 439, 446, 446, 459, 459, 474, 474, 511, 511, 583, 583, 593, 593, 648, 648, 650, 650, 662, 662, 672, 672, 690, 690, 707, 707, 719, 719, 727, 727, 971, 971, 973, 973, 1244, 1244, 1271, 1271, 1300, 1300, 1371, 1371], "q = (1/2, 1/2, 0)": [102, 102, 102, 102, 108, 108, 108, 108, 131, 131, 131, 131, 196, 196, 196, 196, 231, 231, 231, 231, 269, 269, 269, 269, 308, 308, 308, 308, 338, 338, 338, 338, 379, 379, 379, 379, 406, 406, 406, 406, 438, 438, 438, 438, 452, 452, 452, 452, 486, 486, 486, 486, 590, 590, 590, 590, 647, 647, 647, 647, 677, 677, 677, 677, 700, 700, 700, 700, 715, 715, 715, 715, 972, 972, 972, 972, 1262, 1262, 1262, 1262, 1327, 1327, 1327, 1327], "q = (1/2, 1/2, 1/2)": [102, 102, 102, 102, 109, 109, 109, 109, 134, 134, 134, 134, 199, 199, 199, 199, 221, 221, 221, 221, 258, 258, 258, 258, 322, 322, 322, 322, 338, 338, 338, 338, 376, 376, 376, 376, 404, 404, 404, 404, 432, 432, 432, 432, 458, 458, 458, 458, 487, 487, 487, 487, 586, 586, 586, 586, 654, 654, 654, 654, 672, 672, 672, 672, 695, 695, 695, 695, 719, 719, 719, 719, 972, 972, 972, 972, 1257, 1257, 1257, 1257, 1332, 1332, 1332, 1332]}, "dispersion_cm-1": {"(ζ, 0, 0)": {"ζ = 0": [0, 0, 0, 87, 100, 108, 111, 116, 120, 120, 141, 142, 157, 186, 199, 213, 222, 235, 237, 241, 251, 253, 256, 282, 290, 317, 318, 323, 326, 327, 334, 348, 351, 353, 361, 380, 395, 396, 400, 404, 409, 415, 446, 456, 456, 462, 466, 491, 498, 528, 533, 538, 555, 566, 577, 598, 640, 658, 659, 660, 663, 671, 676, 682, 687, 692, 696, 708, 711, 716, 733, 762, 961, 971, 977, 982, 1234, 1240, 1242, 1244, 1276, 1319, 1351, 1378], "ζ = 1/4*": [46, 49, 53, 96, 96, 103, 111, 112, 114, 128, 135, 150, 155, 192, 201, 205, 223, 231, 232, 242, 247, 260, 260, 280, 288, 299, 301, 321, 327, 329, 343, 350, 361, 363, 363, 374, 393, 402, 407, 412, 412, 416, 445, 448, 448, 453, 470, 478, 488, 522, 543, 548, 555, 571, 581, 588, 640, 648, 662, 662, 674, 674, 679, 681, 688, 693, 696, 703, 708, 713, 738, 759, 962, 970, 978, 981, 1235, 1241, 1241, 1244, 1284, 1314, 1354, 1373], "ζ = 1/2": [80, 80, 82, 82, 93, 93, 112, 112, 116, 116, 143, 143, 173, 173, 205, 205, 225, 225, 239, 239, 253, 253, 264, 264, 288, 288, 309, 309, 335, 335, 342, 342, 362, 362, 373, 373, 401, 401, 419, 419, 424, 424, 434, 434, 449, 449, 456, 456, 505, 505, 553, 553, 565, 565, 581, 581, 643, 643, 663, 663, 678, 678, 683, 683, 690, 690, 699, 699, 704, 704, 750, 750, 966, 966, 980, 980, 1238, 1238, 1242, 1242, 1299, 1299, 1362, 1362]}, "(0, ζ, 0)": {"ζ = 0": [0, 0, 0, 87, 100, 108, 111, 111, 116, 120, 140, 141, 144, 157, 199, 213, 222, 235, 237, 241, 253, 255, 256, 279, 304, 317, 318, 323, 325, 327, 334, 348, 351, 360, 361, 366, 395, 396, 400, 404, 409, 446, 453, 456, 458, 462, 466, 488, 498, 500, 528, 533, 538, 555, 577, 598, 640, 655, 658, 659, 663, 671, 676, 684, 690, 696, 703, 708, 711, 716, 726, 733, 961, 971, 977, 982, 1234, 1240, 1242, 1276, 1314, 1319, 1352, 1378], "ζ = 1/4*": [54, 58, 85, 90, 106, 106, 112, 119, 122, 127, 138, 147, 156, 173, 195, 211, 217, 227, 243, 245, 263, 264, 267, 276, 283, 292, 315, 322, 327, 333, 334, 341, 365, 373, 378, 386, 389, 396, 403, 416, 420, 437, 449, 452, 456, 456, 473, 476, 479, 483, 495, 525, 549, 572, 582, 616, 646, 650, 651, 659, 660, 671, 677, 682, 696, 698, 699, 705, 713, 718, 721, 723, 964, 972, 976, 978, 1241, 1246, 1253, 1273, 1317, 1325, 1345, 1367], "ζ = 1/2": [79, 79, 101, 101, 107, 107, 122, 122, 130, 130, 132, 132, 200, 200, 201, 201, 229, 229, 235, 235, 240, 240, 263, 263, 306, 306, 322, 322, 339, 339, 349, 349, 377, 377, 379, 379, 405, 405, 406, 406, 432, 432, 432, 432, 459, 459, 464, 464, 467, 467, 497, 497, 581, 581, 593, 593, 638, 638, 658, 658, 673, 673, 676, 676, 700, 700, 707, 707, 714, 714, 714, 714, 971, 971, 973, 973, 1249, 1249, 1266, 1266, 1329, 1329, 1344, 1344]}, "(0, 0, ζ)": {"ζ = 0": [0, 0, 0, 87, 100, 108, 111, 111, 116, 125, 140, 141, 142, 157, 205, 213, 222, 235, 237, 251, 253, 253, 256, 279, 290, 317, 318, 323, 325, 327, 334, 348, 351, 353, 361, 366, 395, 396, 400, 409, 410, 415, 446, 456, 456, 458, 462, 494, 500, 528, 533, 536, 538, 577, 589, 598, 640, 655, 658, 659, 660, 668, 671, 678, 687, 690, 708, 711, 716, 726, 733, 755, 961, 971, 977, 982, 1234, 1240, 1242, 1244, 1276, 1314, 1355, 1378], "ζ = 1/4*": [44, 47, 58, 85, 100, 107, 108, 109, 115, 131, 137, 150, 151, 153, 198, 203, 220, 227, 231, 247, 251, 257, 263, 284, 289, 303, 307, 321, 328, 333, 335, 341, 358, 361, 361, 366, 393, 400, 402, 407, 424, 432, 442, 452, 452, 453, 461, 479, 512, 528, 528, 543, 550, 577, 581, 587, 645, 655, 658, 659, 663, 669, 671, 678, 683, 687, 709, 711, 714, 715, 745, 755, 964, 972, 976, 979, 1235, 1239, 1242, 1244, 1283, 1310, 1358, 1374], "ζ = 1/2": [72, 72, 82, 82, 99, 99, 110, 110, 120, 120, 143, 143, 175, 175, 175, 175, 218, 218, 238, 238, 262, 262, 264, 264, 289, 289, 323, 323, 330, 330, 331, 331, 358, 358, 373, 373, 393, 393, 413, 413, 435, 435, 447, 447, 452, 452, 456, 456, 523, 523, 541, 541, 564, 564, 576, 576, 653, 653, 656, 656, 670, 670, 674, 674, 681, 681, 710, 710, 712, 712, 753, 753, 972, 972, 974, 974, 1237, 1237, 1243, 1243, 1297, 1297, 1365, 1365]}}, "density_of_states": {"bin_width_cm-1": 100, "percent_of_modes": [5, 13, 12, 14, 15, 7, 13, 7, 0, 5, 0, 0, 5, 4]}, "mean_frequency_cm-1": 510, "mean_frequency_by_element_cm-1": {"Al": 420, "Sn": 137, "B": 903, "O": 527}, "debye_temperature_of_the_mean_frequency_K": 978, "widest_gap_cm-1": 252, "branch_groups": [{"branches": 56, "range_cm-1": [0, 616], "kinetic_energy_percent": {"O": 56, "Sn": 21, "Al": 18}}, {"branches": 16, "range_cm-1": [633, 762], "kinetic_energy_percent": {"O": 65, "B": 22, "Al": 12}}, {"branches": 4, "range_cm-1": [961, 982], "kinetic_energy_percent": {"O": 99}}, {"branches": 8, "range_cm-1": [1234, 1378], "kinetic_energy_percent": {"B": 73, "O": 27}}], "zero_point_energy_meV_per_atom": 94.8, "vibrational_free_energy_meV_per_atom": {"50 K": 95, "100 K": 94, "200 K": 87, "298 K": 75, "600 K": 7, "1000 K": -135}, "vibrational_entropy_J_per_K_mol_atoms": {"50 K": 0.9, "100 K": 3.3, "200 K": 9.2, "298 K": 14.8, "600 K": 28.0, "1000 K": 39.5}, "isochoric_heat_capacity_J_per_K_mol_atoms": {"50 K": 2.0, "100 K": 5.5, "200 K": 11.8, "298 K": 15.9, "600 K": 21.4, "1000 K": 23.5}, "isochoric_specific_heat_at_298_K_J_per_g_K": 0.506, "mean_on_site_force_constant_N_per_m": {"Al": 326, "Sn": 177, "B": 624, "O": 333}, "rms_displacement_along_one_axis_at_298_K_Å": {"Al": 0.065, "Sn": 0.074, "B": 0.069, "O": 0.075}, "rms_displacement_along_one_axis_at_0_K_Å": {"Al": 0.043, "Sn": 0.035, "B": 0.051, "O": 0.052}, "rms_displacement_by_axis_at_298_K_Å": {"Al": {"a": 0.071, "b": 0.056, "c": 0.066}, "Sn": {"a": 0.08, "b": 0.074, "c": 0.069}, "B": {"a": 0.073, "b": 0.062, "c": 0.072}, "O": {"a": 0.082, "b": 0.063, "c": 0.077}}}, "ground_state": {"method": "r²SCAN", "program": "dft", "energy_above_hull_meV_per_atom": 0, "magnetic_order": "none"}, "notes_on_the_results": {"notes": ["The optical frequencies at Γ are without the shift of the longitudinal modes, which takes none above the highest.", "The zone's boundary is listed only where a wave doubles the cell. The softest mode there has 58% of its kinetic energy on Sn, 25% on O and 15% on Al."]}, "run_times": {"this_property": ["r²SCAN single point (28 atoms, 64 k-points): 34 s on 4 vCPUs (AMD EPYC).", "r²SCAN single point, 114 runs: from 13 s (28 atoms, 64 k-points) to 37 s (56 atoms, 32 k-points) on 16 vCPUs (AMD EPYC), summing to 45 min.", "r²SCAN DFPT permittivity and Born charges with their ground state (28 atoms, 36 k-points, further k-points of its own for the field's response): 18 s on 16 vCPUs (AMD EPYC).", "phonopy, phonon spectrum and thermal properties from given force constants (28 atoms): 7 s on 4 vCPUs (AMD EPYC).", "phonopy, phonon density of states from given force constants (28 atoms): 4 s on 4 vCPUs (AMD EPYC).", "phonopy, phonon dispersion from given force constants (28 atoms): 2 s on 4 vCPUs (AMD EPYC).", "Together these used 12 vCPU-hours."]}}